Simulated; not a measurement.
{"property": "local vibrational modes of a defect", "host": "bixbyite In₂O₃", "formula": "In2O3", "defect": "N on a site of O", "symbol": "N_O", "charge": "+2", "space_group_of_the_host": "Ia-3", "series": ["Local modes of an atom on a site of O in bixbyite In₂O₃", "Local modes of N_O in bixbyite In₂O₃, by charge", "Local modes of N_O(+2) across hosts"], "method": "Every value is calculated by DFT, and not measured, in the plane-wave PAW program VASP 6.6.1, and is in the meta-GGA r²SCAN unless it's under another method's name. The cell has 80 sites, on the lattice of r²SCAN in our DFT code, with one mean-value k-point, a cutoff of 500 eV and the PAW files In_d, N_GW_new and O_GW_new. Its charge has a uniform background, and its forces no correction for that. Each run began with a rough one in PBEsol, from neutral atoms, whose mismatch in charge can set off a BRMIX warning there. The form and spin that it starts from were the lowest at this charge in HSE06, in a search of many sites, shapes and spins in our DFT code, on an earlier build, in which this charge is stable for some Fermi levels. That leaves out states whose carrier spreads into the host's bands. Such a search misses a lower form in about 4% of cases. r²SCAN relaxed that start, and moved the light atom (N#1) by ±0.02 Å along three axes. The other force constants began as the perfect supercell's in r²SCAN, with guessed springs for new bonds. Those that a local mode needs were then calculated, by further moves along it, until at least 95% of it lay along calculated moves. That analysis is by our own code. To compare methods, the screened hybrid HSE06 and the GGAs PBEsol and RPBE were each set to relax the defect in that cell, and to move it there along the highest of those modes, up to three (only the highest of a degenerate set), allowing for a small change in their shape. All keep that one lattice. Each method's own would change its values. There is no dispersion term, spin–orbit coupling, temperature or zero-point expansion of the lattice.", "lab_check": "For modes of heavier atoms, r²SCAN passed a check against 45 measured lines in semiconductors, with none in an oxide. It found no mode for one. Its harmonic values of the rest were 2.0% off on average and 9% at worst, and its changes between defects in one host were 8% off, with the right sign in 269 of the 270 that were over 3%. HSE06 was about 2% off, and PBEsol and RPBE 3 to 4% too low. Over both H and heavier atoms, 45 isotope shifts were 4.6% off. Most of the measured lines were read in abstracts, reviews and tables, and no mode in a gap of the host's bands was among them.", "known_error": "In 95 defects in oxides, nitrides and other crystals with wide gaps, a cell of about twice this size changed local modes by 0.5% on average and 2.6% at most, but for one that relaxed otherwise. A 2×2×2 k-mesh changed those of about 120 defects by 0.2% on average and 3% at most. Harder PAW files at 950 eV changed 115 defects' modes by 0.5% on average and 7% at most. Moving every atom changed three defects' by at most 0.2%. A mode near a band's edge can count as local in one cell and not in another, and one can be missed if it's weakly localised, above all in a gap, or if it lies mostly on a displaced neighbour. Under 1,000 cm⁻¹ HSE06's values, which come from its forces, are now and then rough. ", "definitions": "A local mode here lies outside the perfect crystal's phonon bands (over 1% above their top, or in a gap and 2.5% clear of them), and has at least 30% of its kinetic energy on the light atoms and their neighbours. The defect's other atoms may have modes of their own, which are given apart, and only where they were calculated and lie over 2% above the bands. The point group is that of the atoms within about 3 Å of the defect, to 0.05 Å. Modes that it makes degenerate are given as one, at their mean, since the cell's shape and its k-points can split them, and can lower the point group too. Wavenumbers are harmonic unless they're called anharmonic, and are for each element's commonest isotope. Whether a mode shows in infrared absorption or Raman scattering isn't calculated. A light atom's force constants and own wavenumbers are with every other atom held, along its three principal axes, and aren't lines of a spectrum. Its quartiles are those of the wavenumbers among which its kinetic energy along that axis is shared once all atoms move. Inside the host's bands these are rough, since they rest mostly on the perfect crystal's force constants, and are no sharp lines. A small v is a vacancy.", "notes": ["The perfect host's force constants were calculated with the PAW file In_d_GW in place of In_d."], "structure_in_r²SCAN": {"shape": "One N lies 0.78 Å from a 4-fold site of O, with 1 O at 1.41 Å and 3 In at 2.28 to 2.34 Å. Of the host's other atoms, these have drawn apart: In–O from 2.23 to 3.27 Å.", "point_group": "C1", "atoms_Å": {"N#1": "0.000 0.000 0.000", "O#2": "-0.954 -1.036 -0.019", "In#3": "-0.517 -0.567 -2.149", "In#4": "-0.598 1.975 1.035", "In#5": "2.054 -0.326 1.068"}, "largest_force_left_eV/Å": 0.005}, "electrons_in_r²SCAN": {"net_spin_μB": 1, "moments_in_the_atoms'_spheres_μB": {"N#1": 0.48, "O#2": 0.23}, "least_gap_within_one_spin_at_the_k_point_eV": 1.14, "energies_of_other_net_spins_above_it_unrelaxed_eV": {"3 μB": 1.97}}, "top_of_the_host's_phonon_bands_in_r²SCAN": "628 cm⁻¹, from the force constants of a perfect cell of 160 sites. Those lack the long-range field of the longest longitudinal optical waves, which may lie higher, or in a gap. Without that field a gap among the optical bands can also close, and a mode in it then isn't listed.", "local_modes": [{"r²SCAN_wavenumber_cm⁻¹": 958, "degeneracy": 1, "lies": "53% above the host's phonon bands", "motion": "It mainly stretches O#2–N#1.", "shares_of_its_kinetic_energy": {"N#1": 0.54, "O#2": 0.46}, "moves_for_a_longest_of_1": {"N#1": "0.67 0.73 0.08", "O#2": "-0.58 -0.63 0.09"}, "changes_of_bonds_with_those_moves": {"N#1–O#2": 1.86, "N#1–In#3": 0.42, "N#1–In#4": -0.5, "N#1–In#5": -0.53}, "direction_of_N#1's_move": "5° from a ⟨110⟩ direction", "isotopes_in_r²SCAN": [{"change": "¹⁵N in place of ¹⁴N at N#1", "wavenumber_cm⁻¹": 941, "shift_cm⁻¹": -17.2}, {"change": "¹⁸O in place of ¹⁶O at O#2", "wavenumber_cm⁻¹": 934, "shift_cm⁻¹": -24.7}], "by_method_cm⁻¹": {"r²SCAN": 958, "HSE06": 1063, "PBEsol": 966, "RPBE": 933}, "methods'_range_as_%_of_their_mean": 13.2}], "light_atoms_in_r²SCAN": [{"atom": "N#1", "neighbours_Å": {"O#2": 1.408, "In#3": 2.282, "In#4": 2.309, "In#5": 2.338}, "principal_axes": [{"axis": "-0.67 -0.74 -0.10", "force_constant_eV/Å²": 26.6, "own_wavenumber_cm⁻¹": 718, "quartiles_cm⁻¹": [200, 960, 960]}, {"axis": "-0.14 -0.01 0.99", "force_constant_eV/Å²": 8.3, "own_wavenumber_cm⁻¹": 402, "quartiles_cm⁻¹": [350, 400, 440]}, {"axis": "-0.73 0.68 -0.10", "force_constant_eV/Å²": 8.03, "own_wavenumber_cm⁻¹": 395, "quartiles_cm⁻¹": [230, 440, 470]}]}], "bonds_by_method_Å": {"N#1–O#2": {"r²SCAN": 1.408, "HSE06": 1.38, "PBEsol": 1.396, "RPBE": 1.415}}, "host_crystal": {"primitive_cell_Å": ["5.0785 5.0785 5.0785", "5.0785 -5.0785 -5.0785", "-5.0785 5.0785 -5.0785"], "supercell_matrices": {"80 sites": [[1, 0, 1], [0, 1, 1], [-1, -1, 0]]}}, "run_times": ["r²SCAN relaxation, force constants and local modes, in VASP, in the small cell (80 atoms): 3,544 s on 16 vCPUs (AMD EPYC).", "HSE06 relaxation and displacements, in VASP, in the small cell (80 atoms): 5,744 s on 32 vCPUs (Intel Xeon).", "PBEsol relaxation and displacements, in VASP, in the small cell (80 atoms): 1,553 s on 16 vCPUs (AMD EPYC).", "RPBE relaxation and displacements, in VASP, in the small cell (80 atoms): 1,196 s on 16 vCPUs (AMD EPYC).", "r²SCAN single point at another spin, in VASP, in the small cell (80 atoms): 161 s on 16 vCPUs (AMD EPYC)."]}